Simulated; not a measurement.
{"material": "P-3m1 BaMg₂As₂(0001) on F-43m GaAs(110)", "family": "junctions of semiconductors and insulators", "design": {"substrate": "GaAs", "film": "BaMg2As2", "fit": 1}, "method": "One abrupt interface between two stoichiometric slabs in vacuum, at 0 K, with the film strained to the substrate. Indices are on the axes of each space group's standard setting. Each crystal was relaxed beforehand in r²SCAN+rVV10 in VASP. The learned potential PET-MAD ranked its faces and endings, and with D3 chose the arrangement, and but for magnetic metals and some other magnets set the film's thinning and inner displacements and each slab's far face, which DFT holds as they are. r²SCAN+rVV10 in our DFT code (PAW, 480 eV, dipole correction) relaxed up to 6 Å on each side of the interface, and the same atoms of each slab alone, for up to three pairs of endings. The values are those of the pair with the highest work of separation less the cost of its two cuts, which is the potential's less what the bare slabs gain in DFT. Band edges are those of the unstrained bulk crystals in HSE06, plus any spin–orbit shift from r²SCAN in VASP, lined up by the atoms' potentials in each slab's middle, and followed to the interface along any field there.", "check_against_measurements": {"summary": "The valence offsets were compared with published measurements on 103 pairs, whatever face was measured, and the conduction offsets on 40, many of them derived from measured gaps. They were 0.91 and 0.93 eV off (root mean square). Half of the valence offsets were within 0.38 eV, but 19 missed by over 1 eV, and the worst by 3.9 eV. Sorted afterwards, those with a face that is said to be made neutral by a partly filled plane, or with a warning of a field, did no better than predicting no change, and those with a gap of over 6 eV were about 1.2 eV off. The work and the dipole are unchecked. About a fifth of the library was added after this comparison: most of its magnets, ordered alloys and semimetals, every crystal of over 24 atoms, and those with Pr, Nd or a noble gas.", "properties": {"valence offset": {"bar": "missed, with a mean error in a change of 0.92 eV, against a bar of 0.35 and 1.76 for predicting no change", "least_change_taken_as_resolved": "0.95 eV"}, "conduction offset": {"bar": "missed, with a mean error in a change of 0.70 eV, against a bar of 0.35 and 1.42 for predicting no change", "least_change_taken_as_resolved": "0.95 eV"}}}, "known_limit": "Our DFT code often warns that a k-mesh, which is shifted off Γ, lacks the crystal's symmetry. For 107 bulk crystals with that warning, the HSE06 gaps were within 0.1 eV of VASP's. Its effect on the slabs is untested.", "warnings": ["Nothing tests how far the two crystals would react in time, or whether this interface could be grown. Other faces, endings or oxygen contents can give very different values."], "substrate": {"formula": "GaAs", "space_group": "F-43m", "lattice_lengths_A": [5.65, 5.65, 5.65], "face": "(110)", "cells_in_the_ending": 1, "outer_planes_before_relaxing": "GaAs, GaAs at 2.0 Å", "on_the_relaxed_bare_face": "each element's outermost atom lies at a depth of 0.0 Å for As and 0.7 Å for Ga", "hse06_gap_eV": 1.31, "r2scan_rvv10_gap_without_spin_orbit_coupling_eV": 1.02, "spin_orbit_coupling_included": true, "bare_ionisation_energy_eV": 5.17, "bare_electron_affinity_eV": 3.86}, "film": {"formula": "BaMg2As2", "space_group": "P-3m1", "lattice_lengths_A": [4.468, 4.468, 7.729], "face": "(0001)", "cells_in_the_ending": 1, "outer_planes_before_relaxing": "Mg, As at 0.8 Å, Ba at 2.9 Å", "on_the_relaxed_bare_face": "each element's outermost atom lies at a depth of 0.0 Å for Mg, 0.5 Å for As and 2.7 Å for Ba", "note": "The lattice lengths are the unstrained crystal's, and the bare levels the strained film's.", "hse06_gap_eV": 1.57, "r2scan_rvv10_gap_without_spin_orbit_coupling_eV": 1.4, "spin_orbit_coupling_included": true, "bare_ionisation_energy_eV": 4.42, "bare_electron_affinity_eV": 2.85}, "fit": "5 cells of BaMg₂As₂(0001) on 4 of GaAs(110), with [1-100] along [1-10], in 90.3 Å² and 171 atoms; the film is strained by +3.2% and +1.2% in the plane and −1.1% along its normal", "values": {"valence_offset_eV": -0.5, "conduction_offset_eV": -0.24, "work_of_separation_J_per_m2": 0.73, "shortest_distance_across_A": 2.52, "interface_dipole_eV": -1.25, "alignment": "staggered (type II), with the lower conduction edge in BaMg₂As₂ and the higher valence edge in GaAs"}, "standard_errors": {}, "definitions": {"valence_offset_eV": "The film's valence edge less the substrate's.", "conduction_offset_eV": "The film's conduction edge less the substrate's.", "work_of_separation_J_per_m2": "The energy to part the interface into two relaxed slabs, with the film still strained.", "shortest_distance_across_A": "The shortest distance between an atom of the substrate and one of the film.", "interface_dipole_eV": "How far joining raises the film's levels against the substrate's, from where a common vacuum level puts them."}, "search": ["the learned potential PET-MAD, with D3's dispersion, relaxed 32 placings, and has a work of separation of 0.70 J/m² for this one", "GaAs ends, before relaxing and in one cell of its face, in GaAs, GaAs at 2.0 Å", "BaMg₂As₂ ends, before relaxing and in one cell of its face, in Mg, As at 0.8 Å, Ba at 2.9 Å"], "other_endings": [], "bonding": "shortest distance across 2.52 Å (Mg–As, the film's atom first); contacts within 1.17 times their covalent radii and 0.7 Å of both atoms' shortest: Mg–As 5.5 per nm² at 2.52–2.99 Å, As–Ga 3.3 per nm² at 2.58–2.74 Å, Mg–Ga 1.1 per nm² at 3.00 Å", "structure": {"cell_A": [[-7.99, 0.0, 0.0], [-3.995, -11.299, 0.0], [0.0, 0.0, 60.48]], "symbols": "Ga As Ga As Ga As Ga As Ga As Ga As Ga As Ga As Ga As Ga As Ga As Ga As Ga As Ga As Ga As Ga As Ga As Ga As Ga As Ga As Ga As Ga As Ga As Ga As Ga As Ga As Ga As Ga As Ga As Ga As Ga As Ga As Ga As Ga As Ga As Ga As Ga As Ga As Ga As Ga As Ga As Ga As Ga As Ga As Ga As Ga As Ga As Ga As Mg As Ba As Mg Mg As Ba As Mg Mg As Ba As Mg Mg As Ba As Mg Mg As Ba As Mg Mg As Ba As Mg Mg As Ba As Mg Mg As Ba As Mg Mg As Ba As Mg Mg As Ba As Mg Mg As Ba As Mg Mg As Ba As Mg Mg As Ba As Mg Mg As Ba As Mg Mg As Ba As Mg", "substrate_atoms": 96, "positions_from_the_learned_potential_A": [[-6.0, -3.23, 8.28], [-8.0, -4.42, 7.61], [-7.99, -5.63, 9.77], [-6.0, -1.4, 9.87], [-5.99, -2.84, 11.86], [-7.99, -4.26, 11.83], [-7.99, -5.65, 13.85], [-5.99, -1.41, 13.85], [-5.99, -2.82, 15.84], [-7.99, -4.24, 15.84], [-7.99, -5.65, 17.84], [-5.99, -1.41, 17.84], [-5.99, -2.82, 19.84], [-7.99, -4.24, 19.84], [-7.99, -5.65, 21.84], [-5.99, -1.41, 21.84], [-5.99, -2.82, 23.83], [-7.99, -4.24, 23.83], [-7.99, -5.69, 25.77], [-5.98, -1.4, 25.8], [-5.99, -2.79, 27.79], [-8.01, -4.2, 27.7], [-8.03, -5.94, 29.31], [-6.13, -1.54, 29.83], [-2.0, -3.23, 8.28], [-4.0, -4.42, 7.61], [-4.0, -5.63, 9.77], [-2.0, -1.4, 9.87], [-2.0, -2.84, 11.86], [-4.0, -4.26, 11.83], [-3.99, -5.65, 13.85], [-2.0, -1.41, 13.85], [-2.0, -2.82, 15.84], [-3.99, -4.24, 15.84], [-3.99, -5.65, 17.84], [-2.0, -1.41, 17.84], [-2.0, -2.82, 19.84], [-3.99, -4.24, 19.84], [-3.99, -5.65, 21.84], [-2.0, -1.41, 21.84], [-2.0, -2.82, 23.83], [-3.99, -4.24, 23.83], [-4.0, -5.63, 25.88], [-2.0, -1.37, 25.79], [-2.01, -2.8, 27.74], [-3.99, -4.22, 27.92], [-4.0, -5.7, 29.93], [-1.92, -1.52, 29.76], [-6.0, -8.88, 8.28], [-8.0, -10.07, 7.61], [-7.99, -11.28, 9.77], [-6.0, -7.05, 9.87], [-5.99, -8.49, 11.86], [-7.99, -9.91, 11.83], [-3.99, 0.0, 13.85], [-5.99, -7.06, 13.85], [-5.99, -8.47, 15.84], [-7.99, -9.89, 15.84], [-3.99, 0.0, 17.84], [-5.99, -7.06, 17.84], [-5.99, -8.47, 19.84], [-7.99, -9.89, 19.84], [-3.99, 0.0, 21.84], [-5.99, -7.06, 21.84], [-5.99, -8.47, 23.83], [-7.99, -9.89, 23.83], [-8.0, -11.26, 25.89], [-5.99, -7.08, 25.81], [-6.01, -8.55, 27.76], [-8.01, -9.95, 27.99], [-4.02, -0.38, 29.95], [-5.99, -7.09, 29.68], [-9.99, -8.88, 8.28], [-4.0, -10.07, 7.61], [-4.0, -11.28, 9.77], [-9.99, -7.05, 9.87], [-9.99, -8.49, 11.86], [-4.0, -9.91, 11.83], [-7.99, 0.0, 13.85], [-9.99, -7.06, 13.85], [-9.99, -8.47, 15.84], [-3.99, -9.89, 15.84], [0.0, 0.0, 17.84], [-9.99, -7.06, 17.84], [-9.99, -8.47, 19.84], [-3.99, -9.89, 19.84], [-7.99, 0.0, 21.84], [-9.99, -7.06, 21.84], [-9.99, -8.47, 23.83], [-3.99, -9.89, 23.83], [-11.97, -11.29, 25.86], [-10.0, -7.06, 25.82], [-9.94, -8.45, 27.82], [-3.96, -9.84, 27.86], [-4.03, -11.2, 29.89], [-9.98, -7.2, 29.98], [-8.13, -3.05, 52.87], [-1.48, -0.8, 52.32], [-6.8, -0.79, 50.16], [-8.13, -3.05, 48.09], [-1.48, -0.79, 47.3], [-8.13, -3.05, 45.41], [-1.48, -0.79, 44.62], [-6.8, -0.79, 42.54], [-8.13, -3.05, 40.45], [-1.48, -0.79, 39.66], [-8.13, -3.05, 37.77], [-1.48, -0.79, 36.98], [-6.81, -0.77, 34.85], [-8.15, -3.15, 33.07], [-1.54, -1.06, 32.23], [-4.13, -5.31, 52.87], [-5.47, -3.06, 52.32], [-2.8, -3.05, 50.16], [-4.14, -5.31, 48.09], [-5.48, -3.05, 47.3], [-4.13, -5.31, 45.41], [-5.47, -3.05, 44.62], [-2.81, -3.05, 42.54], [-4.14, -5.31, 40.45], [-5.48, -3.05, 39.66], [-4.13, -5.31, 37.77], [-5.47, -3.05, 36.98], [-2.84, -3.07, 34.9], [-4.15, -5.23, 32.46], [-5.65, -2.91, 32.0], [-4.13, -9.83, 52.87], [-5.47, -7.58, 52.32], [-2.8, -7.57, 50.16], [-4.14, -9.83, 48.09], [-5.48, -7.57, 47.3], [-4.13, -9.83, 45.41], [-5.47, -7.57, 44.62], [-2.81, -7.57, 42.54], [-4.14, -9.83, 40.45], [-5.48, -7.57, 39.66], [-4.13, -9.83, 37.77], [-5.47, -7.57, 36.98], [-2.82, -7.56, 34.94], [-4.12, -10.0, 32.29], [-5.68, -7.74, 32.1], [-8.13, -7.57, 52.87], [-9.47, -5.32, 52.32], [-6.8, -5.31, 50.16], [-8.13, -7.57, 48.09], [-9.47, -5.31, 47.3], [-8.13, -7.57, 45.41], [-9.47, -5.31, 44.62], [-6.8, -5.31, 42.54], [-8.13, -7.57, 40.45], [-9.47, -5.31, 39.66], [-8.13, -7.57, 37.77], [-9.47, -5.31, 36.98], [-6.76, -5.3, 34.95], [-8.13, -7.54, 33.22], [-9.38, -5.37, 32.2], [-4.13, -0.79, 52.87], [-9.47, -9.84, 52.32], [-6.8, -9.83, 50.16], [-4.14, -0.79, 48.09], [-9.47, -9.83, 47.3], [-4.13, -0.79, 45.41], [-9.47, -9.83, 44.62], [-6.8, -9.83, 42.54], [-4.14, -0.79, 40.45], [-9.47, -9.83, 39.66], [-4.13, -0.79, 37.77], [-9.47, -9.83, 36.98], [-6.83, -9.86, 34.95], [-4.17, -0.53, 32.67], [-9.46, -9.43, 31.96]], "relaxed_positions_A": [[-6.0, -3.23, 8.28], [-8.0, -4.42, 7.61], [-7.99, -5.63, 9.77], [-6.0, -1.4, 9.87], [-5.99, -2.84, 11.86], [-7.99, -4.26, 11.83], [-7.99, -5.65, 13.85], [-5.99, -1.41, 13.85], [-5.99, -2.82, 15.84], [-7.99, -4.24, 15.84], [-7.99, -5.65, 17.84], [-5.99, -1.41, 17.84], [-5.99, -2.82, 19.84], [-7.99, -4.24, 19.84], [-7.99, -5.65, 21.84], [-5.99, -1.41, 21.84], [-5.99, -2.82, 23.83], [-7.99, -4.24, 23.83], [-7.99, -5.69, 25.77], [-5.98, -1.41, 25.81], [-6.0, -2.8, 27.8], [-8.01, -4.2, 27.72], [-8.03, -5.96, 29.32], [-6.15, -1.53, 29.83], [-2.0, -3.23, 8.28], [-4.0, -4.42, 7.61], [-4.0, -5.63, 9.77], [-2.0, -1.4, 9.87], [-2.0, -2.84, 11.86], [-4.0, -4.26, 11.83], [-3.99, -5.65, 13.85], [-2.0, -1.41, 13.85], [-2.0, -2.82, 15.84], [-3.99, -4.24, 15.84], [-3.99, -5.65, 17.84], [-2.0, -1.41, 17.84], [-2.0, -2.82, 19.84], [-3.99, -4.24, 19.84], [-3.99, -5.65, 21.84], [-2.0, -1.41, 21.84], [-2.0, -2.82, 23.83], [-3.99, -4.24, 23.83], [-4.0, -5.63, 25.88], [-2.0, -1.37, 25.79], [-2.01, -2.8, 27.74], [-3.99, -4.22, 27.93], [-3.99, -5.71, 29.94], [-1.92, -1.51, 29.76], [-6.0, -8.88, 8.28], [-8.0, -10.07, 7.61], [-7.99, -11.28, 9.77], [-6.0, -7.05, 9.87], [-5.99, -8.49, 11.86], [-7.99, -9.91, 11.83], [-3.99, 0.0, 13.85], [-5.99, -7.06, 13.85], [-5.99, -8.47, 15.84], [-7.99, -9.89, 15.84], [-3.99, 0.0, 17.84], [-5.99, -7.06, 17.84], [-5.99, -8.47, 19.84], [-7.99, -9.89, 19.84], [-3.99, 0.0, 21.84], [-5.99, -7.06, 21.84], [-5.99, -8.47, 23.83], [-7.99, -9.89, 23.83], [-8.0, -11.26, 25.89], [-5.99, -7.08, 25.81], [-6.02, -8.55, 27.77], [-8.01, -9.95, 28.0], [-4.03, -0.38, 29.96], [-5.99, -7.09, 29.69], [-9.99, -8.88, 8.28], [-4.0, -10.07, 7.61], [-4.0, -11.28, 9.77], [-9.99, -7.05, 9.87], [-9.99, -8.49, 11.86], [-4.0, -9.91, 11.83], [-7.99, 0.0, 13.85], [-9.99, -7.06, 13.85], [-9.99, -8.47, 15.84], [-3.99, -9.89, 15.84], [0.0, 0.0, 17.84], [-9.99, -7.06, 17.84], [-9.99, -8.47, 19.84], [-3.99, -9.89, 19.84], [-7.99, 0.0, 21.84], [-9.99, -7.06, 21.84], [-9.99, -8.47, 23.83], [-3.99, -9.89, 23.83], [-11.97, -11.29, 25.86], [-10.0, -7.05, 25.81], [-9.93, -8.45, 27.81], [-3.95, -9.84, 27.87], [-4.04, -11.2, 29.91], [-9.99, -7.21, 29.98], [-8.12, -3.05, 52.88], [-1.47, -0.8, 52.34], [-6.79, -0.79, 50.18], [-8.13, -3.05, 48.11], [-1.48, -0.79, 47.32], [-8.12, -3.05, 45.43], [-1.47, -0.79, 44.64], [-6.8, -0.79, 42.55], [-8.13, -3.05, 40.47], [-1.48, -0.79, 39.68], [-8.12, -3.05, 37.79], [-1.47, -0.79, 37.0], [-6.8, -0.77, 34.85], [-8.15, -3.15, 33.09], [-1.54, -1.07, 32.23], [-4.13, -5.31, 52.88], [-5.47, -3.06, 52.34], [-2.8, -3.05, 50.18], [-4.13, -5.31, 48.11], [-5.47, -3.05, 47.32], [-4.13, -5.31, 45.43], [-5.47, -3.05, 44.64], [-2.8, -3.05, 42.55], [-4.13, -5.31, 40.47], [-5.47, -3.05, 39.68], [-4.13, -5.31, 37.79], [-5.47, -3.05, 37.0], [-2.84, -3.06, 34.91], [-4.15, -5.22, 32.47], [-5.65, -2.91, 31.99], [-4.13, -9.83, 52.88], [-5.47, -7.58, 52.34], [-2.8, -7.57, 50.18], [-4.13, -9.83, 48.11], [-5.47, -7.57, 47.32], [-4.13, -9.83, 45.43], [-5.47, -7.57, 44.64], [-2.8, -7.57, 42.55], [-4.13, -9.83, 40.47], [-5.47, -7.57, 39.68], [-4.13, -9.83, 37.79], [-5.47, -7.57, 37.0], [-2.82, -7.57, 34.93], [-4.11, -10.0, 32.31], [-5.68, -7.75, 32.1], [-8.12, -7.57, 52.88], [-9.46, -5.32, 52.34], [-6.79, -5.31, 50.18], [-8.13, -7.57, 48.11], [-9.47, -5.31, 47.32], [-8.12, -7.57, 45.43], [-9.46, -5.31, 44.64], [-6.8, -5.31, 42.55], [-8.13, -7.57, 40.47], [-9.47, -5.31, 39.68], [-8.12, -7.57, 37.79], [-9.46, -5.31, 37.0], [-6.75, -5.3, 34.95], [-8.12, -7.54, 33.23], [-9.38, -5.37, 32.21], [-4.13, -0.79, 52.88], [-9.46, -9.83, 52.34], [-6.79, -9.83, 50.18], [-4.13, -0.79, 48.11], [-9.47, -9.83, 47.32], [-4.13, -0.79, 45.43], [-9.46, -9.83, 44.64], [-6.8, -9.83, 42.55], [-4.13, -0.79, 40.47], [-9.47, -9.83, 39.68], [-4.13, -0.79, 37.79], [-9.46, -9.83, 37.0], [-6.82, -9.85, 34.94], [-4.18, -0.54, 32.68], [-9.46, -9.41, 31.93]], "largest_force_eV_per_A": 0.024}, "run_times": ["structure search with the learned potential PET-MAD and D3 (171 atoms): 225 s on 16 vCPUs (AMD EPYC).", "r²SCAN+rVV10 potentials and edges of a bulk crystal in our DFT code, 2 runs (2 to 5 atoms): 4 to 9 s each on 16 vCPUs (AMD EPYC, Intel Xeon).", "HSE06 band edges of a bulk crystal in our DFT code, 2 runs (2 to 5 atoms): 6 to 11 s each on 16 vCPUs (AMD EPYC, Intel Xeon).", "r²SCAN+rVV10 relaxation of a slab in our DFT code, 3 runs (75 to 171 atoms): 26 to 334 s each on 16 vCPUs (AMD EPYC).", "r²SCAN+rVV10 single point of a slab in our DFT code, 3 runs (75 to 171 atoms): 40 to 423 s each on 16 vCPUs (AMD EPYC)."]}